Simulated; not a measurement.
{"series": "added HX (0.9 per nm²), on a rearranged form of amorphous Si₃N₄ with NH₂ and NH", "what_changes": "the halogen X", "about": "These values are gathered from the members' own records, and the series may have further members that aren't given here. A pair of members is compared in the methods that have both. The methods disagree on it if two put it in opposite orders, each by more than any stated margin, and it's otherwise too close to tell if one is within that margin. Signs are counted likewise. A percentage is null where the mean size is within the margin. Agreement between methods doesn't show that they're right.", "quantities": [{"quantity": "the mean energy of HX(g) → HX(surface, split or whole), in eV", "methods_and_checks": ["r²SCAN+rVV10, on the lowest structures that a search on learned potentials and DFT's relaxations found. A mean or a change counts from the starting surface. RPBE, rev-vdW-DF2 and HSE06 are single points on the r²SCAN+rVV10 structures and lattice, and of those only rev-vdW-DF2 has dispersion. The cell keeps the untreated lattice, so a modified layer can be strained. Energies have no zero-point, thermal or spin–orbit terms, and none is a barrier. These values haven't been checked against measurements. The starting surface is a rearranged form, which a search with nothing added found below the surface as it was first made."], "members": [{"member": "F", "note": "Back bonds broken in the cell: 1 (1 of them to the starting surface's bridging OH, NHₓ or F). Added atoms that lie beneath a neighbour, other than H on N, O or a halogen: 0. Still whole: 0 of the 1 HF.", "r²SCAN+rVV10": -2.12, "RPBE": -1.4, "rev-vdW-DF2": -1.8, "HSE06": -1.88}, {"member": "Cl", "note": "Back bonds broken in the cell: 1. Added atoms that lie beneath a neighbour, other than H on N, O or a halogen: 0. Atoms other than H, N, O, S and halogens that lie over 1.2 Å from the starting places that they best match: 1 Si (up to 1.5 Å). Still whole: 0 of the 1 HCl. New bonds to the starting surface's terminal groups aren't counted, though those can take part.", "r²SCAN+rVV10": -1.56, "RPBE": -1.01, "rev-vdW-DF2": -1.35, "HSE06": -1.42}], "agreement": {"margin": 0.03, "all methods": {"on_each_member's_sign": {"agree": 2, "disagree": 0}, "on_each_pair's_order": {"agree": 1, "disagree": 0}}, "RPBE against r²SCAN+rVV10": {"on_each_member's_sign": {"agree": 2, "disagree": 0}, "on_each_pair's_order": {"agree": 1, "disagree": 0}, "mean_difference": 0.635, "mean_absolute_difference_as_percent_of_the_mean_size": 34.5, "mean_absolute_difference_in_changes_between_members_as_percent_of_their_mean_size": 30.4}, "rev-vdW-DF2 against r²SCAN+rVV10": {"on_each_member's_sign": {"agree": 2, "disagree": 0}, "on_each_pair's_order": {"agree": 1, "disagree": 0}, "mean_difference": 0.265, "mean_absolute_difference_as_percent_of_the_mean_size": 14.4, "mean_absolute_difference_in_changes_between_members_as_percent_of_their_mean_size": 19.6}, "HSE06 against r²SCAN+rVV10": {"on_each_member's_sign": {"agree": 2, "disagree": 0}, "on_each_pair's_order": {"agree": 1, "disagree": 0}, "mean_difference": 0.19, "mean_absolute_difference_as_percent_of_the_mean_size": 10.3, "mean_absolute_difference_in_changes_between_members_as_percent_of_their_mean_size": 17.9}}}, {"quantity": "the rise of the vacuum level over the slab's inside, in eV", "methods_and_checks": ["r²SCAN+rVV10, on the lowest structures that a search on learned potentials and DFT's relaxations found. A mean or a change counts from the starting surface. RPBE, rev-vdW-DF2 and HSE06 are single points on the r²SCAN+rVV10 structures and lattice, and of those only rev-vdW-DF2 has dispersion. The cell keeps the untreated lattice, so a modified layer can be strained. Energies have no zero-point, thermal or spin–orbit terms, and none is a barrier. These values haven't been checked against measurements. The starting surface is a rearranged form, which a search with nothing added found below the surface as it was first made. A rebuilt layer's shift of levels depends on the structure that its search ended in, which all the methods share. In 76 such layers a second search moved it by a mean 22% (0.24 eV) in r²SCAN+rVV10, and by up to 2 eV, with a change of sign. It moved 78 plain overlayers' shifts by a mean 4%, and seven of those by 0.05 to 0.5 eV."], "members": [{"member": "F", "r²SCAN+rVV10": 0.21, "RPBE": 0.2, "rev-vdW-DF2": 0.2, "HSE06": 0.22}, {"member": "Cl", "r²SCAN+rVV10": 0.39, "RPBE": 0.39, "rev-vdW-DF2": 0.38, "HSE06": 0.4}], "agreement": {"margin": 0.03, "all methods": {"on_each_member's_sign": {"agree": 2, "disagree": 0}, "on_each_pair's_order": {"agree": 1, "disagree": 0}}, "RPBE against r²SCAN+rVV10": {"on_each_member's_sign": {"agree": 2, "disagree": 0}, "on_each_pair's_order": {"agree": 1, "disagree": 0}, "mean_difference": -0.005, "mean_absolute_difference_as_percent_of_the_mean_size": 1.7, "mean_absolute_difference_in_changes_between_members_as_percent_of_their_mean_size": 5.6}, "rev-vdW-DF2 against r²SCAN+rVV10": {"on_each_member's_sign": {"agree": 2, "disagree": 0}, "on_each_pair's_order": {"agree": 1, "disagree": 0}, "mean_difference": -0.01, "mean_absolute_difference_as_percent_of_the_mean_size": 3.3, "mean_absolute_difference_in_changes_between_members_as_percent_of_their_mean_size": 0.0}, "HSE06 against r²SCAN+rVV10": {"on_each_member's_sign": {"agree": 2, "disagree": 0}, "on_each_pair's_order": {"agree": 1, "disagree": 0}, "mean_difference": 0.01, "mean_absolute_difference_as_percent_of_the_mean_size": 3.3, "mean_absolute_difference_in_changes_between_members_as_percent_of_their_mean_size": 0.0}}}, {"quantity": "the energy to take off NH₃(g), in eV", "methods_and_checks": ["r²SCAN+rVV10. Each value is one local removal from the lowest structure that a search found, with ligands from within 5 Å. What stays behind was only relaxed, so a value is an upper bound, and can jump by several eV between members with the atom that was within reach and how well its hole heals. All the methods share those structures, so their agreement doesn't make such a jump a trend in etching. None has been checked against a measurement. RPBE, rev-vdW-DF2 and HSE06 are single points on the r²SCAN+rVV10 structures and lattice, and of those only rev-vdW-DF2 has dispersion. The cell keeps the untreated lattice, so a modified layer can be strained. Energies have no zero-point, thermal or spin–orbit terms, and none is a barrier."], "members": [{"member": "F", "note": "Bonds cut: 1 N–H and 1 Si–N. It had 2 of its 3 ligands, and took 1 from other atoms. With the rest in its lowest known form it would be 1.11 eV in r²SCAN+rVV10.", "r²SCAN+rVV10": 2.49, "RPBE": 1.59, "rev-vdW-DF2": 2.26, "HSE06": 2.17}, {"member": "Cl", "note": "Bonds cut: 1 Si–N and 1 N–H. It had 2 of its 3 ligands, and took 1 from other atoms. With the rest in its lowest known form it would be 0.98 eV in r²SCAN+rVV10.", "r²SCAN+rVV10": 1.52, "RPBE": 0.84, "rev-vdW-DF2": 1.38, "HSE06": 1.23}], "agreement": {"margin": 0.03, "all methods": {"on_each_member's_sign": {"agree": 2, "disagree": 0}, "on_each_pair's_order": {"agree": 1, "disagree": 0}}, "RPBE against r²SCAN+rVV10": {"on_each_member's_sign": {"agree": 2, "disagree": 0}, "on_each_pair's_order": {"agree": 1, "disagree": 0}, "mean_difference": -0.79, "mean_absolute_difference_as_percent_of_the_mean_size": 39.4, "mean_absolute_difference_in_changes_between_members_as_percent_of_their_mean_size": 22.7}, "rev-vdW-DF2 against r²SCAN+rVV10": {"on_each_member's_sign": {"agree": 2, "disagree": 0}, "on_each_pair's_order": {"agree": 1, "disagree": 0}, "mean_difference": -0.185, "mean_absolute_difference_as_percent_of_the_mean_size": 9.2, "mean_absolute_difference_in_changes_between_members_as_percent_of_their_mean_size": 9.3}, "HSE06 against r²SCAN+rVV10": {"on_each_member's_sign": {"agree": 2, "disagree": 0}, "on_each_pair's_order": {"agree": 1, "disagree": 0}, "mean_difference": -0.305, "mean_absolute_difference_as_percent_of_the_mean_size": 15.2, "mean_absolute_difference_in_changes_between_members_as_percent_of_their_mean_size": 3.1}}}]}